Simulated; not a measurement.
{"formula": "SrAs2O4", "space_group": "C2", "property": "band gap", "method": {"name": "HSE06, without phonons or spin–orbit coupling, but for the values that name the coupling", "program": "dft"}, "notes": ["Coordinates of k are in the reciprocal axes of the conventional cell."], "caution": "The crystal's structure or ground state is in some doubt; see the notes after the results.", "values": {"band_gap_eV": 5.1, "gap_type": "direct", "valence_top_at": "zone-boundary point k = (1, 0, −0.5)", "conduction_bottom_at": "zone-boundary point k = (1, 0, −0.5)", "least_direct_gap_eV": 5.1, "band_gap_with_spin_orbit_eV": 5.1}, "structure": {"cell": {"a": 17.57, "b": 4.435, "c": 6.315, "beta": 93.12}, "sites": [["Sr", "4c", 0.2462, 0, 0.2501], ["As", "4c", 0.0954, 0.4641, 0.4253], ["As", "4c", 0.0915, 0.9651, 0.7835], ["O", "4c", 0.1049, 0.5706, 0.7074], ["O", "4c", 0.1067, 0.0702, 0.5047], ["O", "4c", 0.1821, 0.0103, 0.8969], ["O", "4c", 0.1896, 0.5083, 0.3677]], "relaxed_in": "r²SCAN+rVV10", "starting_structure": "a guess, made by putting other elements into another crystal's structure, and relaxing or resizing it with learned potentials"}, "ground_state": {"method": "r²SCAN+rVV10", "program": "dft", "energy_above_hull_meV_per_atom": 13, "band_gap_eV": 4.15, "magnetic_order": "none"}, "notes_on_the_results": {"notes": ["The valence bands are as high at Γ, to within 0.01 eV.", "Spin–orbit coupling doesn't change the gap in r²SCAN on this structure, and so is taken not to change HSE06's.", "The remaining notes are on the crystal's structure and ground state.", "Learned potentials relaxed some other structures of this formula and put them higher, and DFT didn't calculate them, so one may still be lower."], "on_the_method": {"known_error": "In our tests on crystals other than halides to which it gave 4 to 6 eV, HSE06 missed 14 measured band gaps by 0.4 eV on average, nearly always too narrow, and 28 edges of absorption by as much, either way."}}, "run_times": {"this_property": ["HSE06 single point with band energies (14 atoms, 25 k-points, bands at 7 k-points): 29 s on 16 vCPUs (AMD EPYC).", "r²SCAN single point, 2 runs (14 atoms): 13 s (36 k-points) and 34 s (162 k-points) on 4 vCPUs (AMD EPYC).", "r²SCAN single point with band energies (14 atoms, 36 k-points, bands at 88 k-points): 15 s on 16 vCPUs (AMD EPYC).", "r²SCAN single point with band energies (14 atoms, 36 k-points, bands at 47 k-points): 25 s on 4 vCPUs (AMD EPYC).", "r²SCAN+SOC single point with band energies (14 atoms, 36 k-points, with a search for the band edges over many further k-points): 47 s on 16 vCPUs (AMD EPYC).", "Together these used 29 vCPU-minutes.", "Of these, the runs added for a study of the band edges with spin–orbit coupling (methods run: r²SCAN, r²SCAN+SOC) used 21 vCPU-minutes.", "A calculation may also rest on runs that weren't added for it."]}}